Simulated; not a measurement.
{"film": "amorphous In–Ga–Zn oxide (In:Ga:Zn = 1:2:1)", "defect": "two H in an oxygen vacancy", "series": "Pairs of H in oxygen vacancies in amorphous In–Ga–Zn oxide (In:Ga:Zn = 1:2:1), from site to site", "method": "Plane-wave PAW DFT in our DFT code, at the one k-point (¼, ¼, ¼) and at the film's own fixed lattice. r²SCAN found the structures, with the middle of a smooth cutoff at 330 eV in the searches and then at 540 eV. HSE06, DD-PBE0 and HISS are single points at those structures, at 510 eV. DD-PBE0 has 1/ε∞ = 0.287 of exact exchange, by the film's calculated ε∞, and HISS is a double range-separated hybrid. An even number of electrons was relaxed without spin, and then tested for a lower magnetic state in r²SCAN, but in the hybrids only at saddles with a narrow gap. \"HSE06, relaxed\" is no single point, but has each structure converged again in HSE06. At each charge DFT relaxed starting structures about the site, and for a full shell that stayed there a learned potential proposed more. The lowest form at the site was taken, which needn't be the lowest in the cell. Where hops were searched, it then settled, step by step, into any lower minimum that it reaches with its electrons kept, either over less than 0.2 eV or, if that minimum is no hop away, by a way no higher than its lowest hop. Values are for the settled form unless they say otherwise. At charge 0 only forms with both H on metals were searched, and others may lie lower. At +2, which was searched less widely, the pair is H₂, or one H on metal with a hydroxyl near it. A hop moves an O or H by over 1.5 Å to another site, or changes what an H is bonded to. It keeps any trapped electrons at every minimum and saddle on its way, and in r²SCAN has a barrier back of at least 0.15 eV. Its barrier is r²SCAN's highest saddle over the start, with no zero-point energy or correction for images. Where it has several, those within 0.1 eV of that one were tested too, and some lower ones, as where its prefactor is large. Its rate adds the waiting time over any of them that lengthens the wait by a quarter or more in some method. An untested one may still be the slowest. A rate is along that one way, and counts no time in any minimum but the start. A hop's end may fall further. A single hop may be undone, so these aren't the activation energies of diffusion. Climbing-image nudged elastic bands (NEBs) ran towards the likeliest neighbouring minima. A saddle was sought at each hump, and any that converged was relaxed down both sides, until saddles, or NEBs with no hump, joined the two ends, or a few rounds had run. The lowest hops found are given, with each sort of end in turn. Rates are from harmonic transition-state theory with quantum modes and no thermal expansion, times Skodje and Truhlar's tunnelling factor for a parabolic barrier. A prefactor is one saddle's rate divided by exp(−barrier/kT), so it includes the zero-point energy, which the barrier leaves out. Every method's rate has r²SCAN's prefactor, in which any other mode within 15 cm⁻¹ of zero counts as 15. The modes are the whole cell's, at the lower cutoff. Structures and charges are r²SCAN's. In, Ga and Zn count as bonded to O within 2.65, 2.35 and 2.5 Å, and to H within 2.45, 2.2 and 2.25. A bond to O is broken or made if it passes that by 0.15 Å on both sides. Coordinates are in Å from the O, the vacant site, the H or the middle of two H.", "film's_making": "The film is modelled by 8 cubic, periodic and stoichiometric cells of 171 atoms, with no surface and no hydrogen of their own. A learned potential cooled each from a melt, at 10 K/ps from 1,900 to 700 K, at no pressure. r²SCAN relaxed the cells to zero pressure, though a cube keeps a shear stress of about 1 GPa, and aged them: it put a vacancy (neutral, and +2) or a proton at each O, or a hydride beside each metal atom, relaxed, undid that and relaxed again, and kept any form that was over 0.04 eV lower with no O–O or metal–metal bond. A wider search can still find lower ones. A sputtered or ALD film isn't made so, and its structure may differ.", "known_errors": "At 34 sites r²SCAN's search was repeated with twice the effort and another seed. Of their 50 lowest barriers, 37 stayed within 0.05 eV. The rest moved by a median of 24%, and three several-fold, mostly as the defect began in another form. At the full cutoff and with opposite finite differences, 12 hops' r²SCAN prefactors moved by 0.08 of a decade (root mean square; 20%), but the harmonic approximation itself wasn't tested. Converged again in cells eight times as large, in r²SCAN at the lower cutoff, 61 barriers moved by 0.10 eV (root mean square; 12% of their mean), and most where the defect rearranges the film widely. Nine more had saddles whose filled level lay over r²SCAN's conduction edge or within 0.3 eV of it, and at least four of those ionised. Even with their electrons kept at the defect, the nine fell by 25% on average (17% in HSE06 at those structures), and two by over 75%. At the same structures, 31 r²SCAN barriers differed in VASP by 0.05 eV (root mean square; 6%). Against the RPA at the same structures, 36 barriers of defects with H were on average 12% lower in r²SCAN, and 7 to 8% in HSE06 and DD-PBE0, while HISS's scattered by 12%. For 24 of bare vacancies, the root mean square difference was 5% in HSE06 and DD-PBE0, 10% in r²SCAN and 14% in HISS.", "lab_check": "We found no measured barrier or rate that is known to be this defect's, so these values are unchecked. Models of films' anneals and transistors' drift that were built on like calculations have missed their tests against measurements.", "cell": {"atoms": "In18 Ga36 Zn18 O99", "side_Å": 13.02, "film's_density_g/cm³": 5.66}, "site": "cell 6, site 161 (InGaZn), an O that was chosen at random, apart from its cell's others", "charges": [{"charge": "0", "start": {"vacant_O_site_in_the_perfect_film": {"its_metals_(and_how_many_O_each_has)": "Ga at 1.85 Å (5 O), Zn at 1.94 Å (4 O), In at 2.27 Å (5 O)", "Bader_charge_e": -1.31, "electron's_potential_energy_over_the_mean_at_O_eV": 0.33}, "hydrogen_is": "two H on metals", "hydrogen": [{"nearest_O_Å": 2.585, "its_metals": "Zn at 1.80 Å (3 O), In at 1.80 Å (4 O)", "other_H_Å": 2.054, "Bader_charge_e": -0.42}, {"nearest_O_Å": 2.757, "its_metals": "Ga at 1.58 Å (4 O), Zn at 1.89 Å (3 O)", "other_H_Å": 2.054, "Bader_charge_e": -0.41}]}, "search": "31 relaxations at neighbouring places, 12 NEBs and 16 saddles", "ionising": "It can give electrons to the conduction band, as it becomes one H on metal and a hydroxyl. In r²SCAN the lowest such way found has its top 1.46 eV over the start. That is only an upper bound, and has no rate, since the band lies well over its true edge at this k-point.", "hops": [{"hop": "H moves among the metals", "saddles_on_the_way": 1, "at_the_highest": "a rearrangement on the way", "H_moves_Å": [2.11, 0.5], "film's_change": {"furthest_move": "O by 0.86 Å", "move_over_0.5_Å": "2 O, 1 In and 2 Zn", "bonds_broken": "1 In–O, 1 Ga–O and 1 Zn–O", "bonds_made": "2 In–O and 2 Zn–O"}, "saddle": {"its_unstable_mode_moves_most": "H", "hydrogen": [{"nearest_O_Å": 2.416, "its_metals": "Ga at 1.67 Å (4 O), Ga at 1.98 Å (4 O)", "other_H_Å": 2.085, "Bader_charge_e": -0.5}, {"nearest_O_Å": 2.715, "its_metals": "Ga at 1.66 Å (4 O), Zn at 1.67 Å (3 O)", "other_H_Å": 2.085, "Bader_charge_e": -0.43}], "atoms_within_3.5_Å_of_the_moving_H_xyz": "H 0.00 0.00 0.00; Ga 0.53 1.09 -1.15; Ga -1.74 0.53 0.78; H -1.02 -0.65 1.70; O -0.94 2.16 -0.55; O 2.16 1.21 -0.16; O 0.57 -0.50 -2.38; O -2.55 -0.08 -0.84; Ga 0.88 -2.16 -1.49; O 1.88 -2.10 0.07; O -0.89 -2.52 -1.14; In 2.72 -0.44 0.95; In -1.71 -1.00 -2.60; O -1.99 2.09 1.87; Zn -0.55 -0.93 3.27", "imaginary_wavenumber_cm⁻¹": 109}, "end": {"hydrogen_is": "two H on metals", "hydrogen": [{"nearest_O_Å": 2.492, "its_metals": "Ga at 1.76 Å (3 O), Ga at 1.76 Å (4 O)", "other_H_Å": 2.244, "Bader_charge_e": -0.49}, {"nearest_O_Å": 2.612, "its_metals": "Ga at 1.66 Å (3 O), Zn at 1.68 Å (3 O)", "other_H_Å": 2.244, "Bader_charge_e": -0.42}]}, "end_over_the_start_eV": {"r²SCAN": 0.6, "HSE06": 0.73, "DD-PBE0": 0.77, "HISS": 0.89, "HSE06, relaxed": 0.74}, "barrier_eV": {"r²SCAN": 0.78, "HSE06": 0.9, "DD-PBE0": 0.94, "HISS": 1.1, "HSE06, relaxed": 0.9}, "barrier's_range_across_methods": {"eV": 0.31, "percent_of_their_mean": 34}, "zero-point_change_eV": -0.07, "rates": {"100 °C": {"prefactor_THz": 290.0, "log10_of_the_rate_per_second": {"r²SCAN": 3.9, "HSE06": 2.4, "DD-PBE0": 1.8, "HISS": -0.4, "HSE06, relaxed": 2.3}, "range_in_decades": 4.3, "H's_rate_over_D's": 1.0}, "250 °C": {"prefactor_THz": 220.0, "log10_of_the_rate_per_second": {"r²SCAN": 6.8, "HSE06": 5.7, "DD-PBE0": 5.3, "HISS": 3.8, "HSE06, relaxed": 5.7}, "range_in_decades": 3.0, "H's_rate_over_D's": 1.0}, "400 °C": {"prefactor_THz": 200.0, "log10_of_the_rate_per_second": {"r²SCAN": 8.4, "HSE06": 7.6, "DD-PBE0": 7.3, "HISS": 6.1, "HSE06, relaxed": 7.6}, "range_in_decades": 2.4, "H's_rate_over_D's": 1.0}}}, {"hop": "from two H on metals to H₂", "saddles_on_the_way": 1, "H_moves_Å": [1.65, 2.81], "film's_change": {"furthest_move": "Ga by 0.54 Å", "move_over_0.5_Å": "1 Ga", "bonds_broken": "1 Ga–O", "bonds_made": "1 Zn–O"}, "saddle": {"its_unstable_mode_moves_most": "H", "hydrogen": [{"nearest_O_Å": 2.576, "its_metals": "In at 1.85 Å (4 O)", "other_H_Å": 0.96, "Bader_charge_e": -0.27}, {"nearest_O_Å": 2.839, "its_metals": "Ga at 1.91 Å (3 O), Zn at 1.93 Å (3 O)", "other_H_Å": 0.96, "Bader_charge_e": -0.06}], "atoms_within_3.5_Å_of_the_moving_H_xyz": "H 0.00 0.00 0.00; H 0.94 0.19 -0.07; Ga -1.84 0.41 -0.32; Zn -0.54 -0.73 1.71; In 2.72 -0.17 -0.44; O -0.19 0.88 2.69; O -1.94 2.27 0.35; Ga -0.68 2.38 1.80; O -0.61 2.20 -2.07; O 2.04 -1.94 -1.37; O 0.80 -2.07 2.22; O -2.42 0.03 -2.13; O 2.33 1.36 -1.90; O 2.86 -0.12 1.75; Ga 0.79 1.41 -2.98", "imaginary_wavenumber_cm⁻¹": 286}, "end": {"hydrogen_is": "H₂", "hydrogen": [{"nearest_O_Å": 2.236, "other_H_Å": 0.747, "Bader_charge_e": 0.01}, {"nearest_O_Å": 2.241, "its_metals": "In at 2.45 Å (4 O)", "other_H_Å": 0.747, "Bader_charge_e": -0.04}], "trapped_electrons": {"of_the_highest_filled_level": "Ga with 3 O has 28% (and gains 0.85 e), Zn with 3 O has 20% (and gains 0.35 e)", "closest_of_those_metals": "Ga–Zn at 2.45 Å, against 3.11 in the perfect film"}}, "end_over_the_start_eV": {"r²SCAN": 0.49, "HSE06": 0.54, "DD-PBE0": 0.57, "HISS": 0.63, "HSE06, relaxed": 0.53}, "barrier_eV": {"r²SCAN": 0.94, "HSE06": 1.04, "DD-PBE0": 1.09, "HISS": 1.19, "HSE06, relaxed": 1.03}, "barrier's_range_across_methods": {"eV": 0.25, "percent_of_their_mean": 24}, "zero-point_change_eV": -0.07, "rates": {"100 °C": {"prefactor_THz": 110.0, "log10_of_the_rate_per_second": {"r²SCAN": 1.4, "HSE06": 0.0, "DD-PBE0": -0.7, "HISS": -2.1, "HSE06, relaxed": 0.1}, "range_in_decades": 3.4, "H's_rate_over_D's": 1.5}, "250 °C": {"prefactor_THz": 78.0, "log10_of_the_rate_per_second": {"r²SCAN": 4.8, "HSE06": 3.9, "DD-PBE0": 3.4, "HISS": 2.4, "HSE06, relaxed": 3.9}, "range_in_decades": 2.4, "H's_rate_over_D's": 1.4}, "400 °C": {"prefactor_THz": 66.0, "log10_of_the_rate_per_second": {"r²SCAN": 6.8, "HSE06": 6.0, "DD-PBE0": 5.6, "HISS": 4.9, "HSE06, relaxed": 6.1}, "range_in_decades": 1.9, "H's_rate_over_D's": 1.3}}}, {"hop": "from two H on metals to one H on metal and a hydroxyl", "saddles_on_the_way": 1, "H_moves_Å": [0.17, 2.31], "film's_change": {"furthest_move": "Ga by 0.57 Å", "move_over_0.5_Å": "1 Ga", "bonds_broken": "1 Ga–O"}, "saddle": {"its_unstable_mode_moves_most": "H", "hydrogen": [{"nearest_O_Å": 2.709, "its_metals": "Zn at 1.84 Å (3 O), In at 1.86 Å (4 O)", "other_H_Å": 3.01, "Bader_charge_e": -0.45}, {"nearest_O_Å": 1.455, "its_metals": "Ga at 1.67 Å (3 O), Zn at 2.20 Å (3 O)", "other_H_Å": 3.01, "Bader_charge_e": 0.01}], "atoms_within_3.5_Å_of_the_moving_H_xyz": "H 0.00 0.00 0.00; O -1.42 0.30 -0.12; Ga 0.80 0.90 -1.16; Zn 1.86 -0.53 1.06; O 0.22 -1.32 1.95; O 0.30 2.54 -0.11; Zn -1.56 -0.93 -1.90; O -0.22 0.22 -2.69; H 3.00 0.03 -0.27; In -2.79 -0.97 0.92; In -1.98 2.37 -0.28; O 2.03 1.01 2.22; Ga 1.58 2.52 1.36; O -1.72 -2.94 0.45; Ga -0.31 -3.06 1.62", "imaginary_wavenumber_cm⁻¹": 1247}, "end": {"hydrogen_is": "one H on metal and a hydroxyl", "hydrogen": [{"nearest_O_Å": 2.611, "its_metals": "In at 1.76 Å (4 O), Zn at 1.89 Å (3 O)", "other_H_Å": 4.036, "Bader_charge_e": -0.4}, {"nearest_O_Å": 0.975, "next_O_Å": 2.04, "between_those_O_Å": 2.87, "nearest_O's_metals": "In at 2.17 Å (6 O), In at 2.17 Å (5 O)", "other_H_Å": 4.036, "Bader_charge_e": 0.59}], "trapped_electrons": {"of_the_highest_filled_level": "Ga with 3 O has 24% (and gains 0.92 e), Zn with 3 O has 11% (and gains 0.25 e)", "closest_of_those_metals": "Ga–Zn at 2.59 Å, against 3.11 in the perfect film"}}, "end_over_the_start_eV": {"r²SCAN": 0.37, "HSE06": 0.28, "DD-PBE0": 0.3, "HISS": 0.37, "HSE06, relaxed": 0.28}, "barrier_eV": {"r²SCAN": 1.42, "HSE06": 1.45, "DD-PBE0": 1.49, "HISS": 1.63, "HSE06, relaxed": 1.44}, "barrier's_range_across_methods": {"eV": 0.22, "percent_of_their_mean": 15}, "zero-point_change_eV": -0.08, "rates": {"100 °C": {"prefactor_THz": 500.0, "log10_of_the_rate_per_second": {"r²SCAN": -4.4, "HSE06": -4.8, "DD-PBE0": -5.4, "HISS": -7.3, "HSE06, relaxed": -4.8}, "range_in_decades": 2.9, "H's_rate_over_D's": 4.1}, "250 °C": {"prefactor_THz": 160.0, "log10_of_the_rate_per_second": {"r²SCAN": 0.6, "HSE06": 0.3, "DD-PBE0": -0.1, "HISS": -1.5, "HSE06, relaxed": 0.3}, "range_in_decades": 2.1, "H's_rate_over_D's": 2.3}, "400 °C": {"prefactor_THz": 110.0, "log10_of_the_rate_per_second": {"r²SCAN": 3.4, "HSE06": 3.2, "DD-PBE0": 2.9, "HISS": 1.8, "HSE06, relaxed": 3.2}, "range_in_decades": 1.6, "H's_rate_over_D's": 1.9}}}]}], "note_on_the_runs": "A run of rough relaxations has up to four, with the time of all and the steps of the longest.", "run_times": ["rough r²SCAN relaxations of a search, in our DFT code, 8 runs (172 atoms): 382 to 740 s each on 8 vCPUs (AMD EPYC).", "rough r²SCAN bands, with their saddles and descents, in our DFT code, 12 runs (172 atoms): 167 to 3,088 s each on 8 vCPUs (AMD EPYC, Intel Xeon).", "r²SCAN saddle search and single point, in our DFT code, 4 runs (172 atoms): 318 to 444 s each on 8 vCPUs (AMD EPYC).", "single points in HSE06, DD-PBE0, HISS, with the search for lower states, in our DFT code, 6 runs (172 atoms): 41 to 70 s each on one H200.", "HSE06 saddle search and single point, in our DFT code, 3 runs (172 atoms): 30 to 34 s each on one H200.", "r²SCAN relaxation and single point, in our DFT code, 3 runs (172 atoms): 271 to 361 s each on 8 vCPUs (AMD EPYC, Intel Xeon).", "HSE06 relaxation and single point, in our DFT code, 3 runs (172 atoms): 21 to 32 s each on one H200.", "the whole cell's rough r²SCAN force constants, by finite differences, in our DFT code, 4 runs (172 atoms): 180 to 210 s each on one H200."]}